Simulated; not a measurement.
{"property": "wetting of a surface by a metal: the energies of its first pseudomorphic layers", "metal": "Ti", "substrate": "Nb(110)", "series": ["Whole layers on Nb(110), by the metal", "Whole layers of Ti, by the substrate"], "slab": "The slab was cut from the bulk crystal, and its lowest 2 atoms are held. Its cell has 8 atoms.", "method": "Plane-wave PAW DFT, with a dipole correction, a 17×15 k-mesh and 0.15 eV of Gaussian smearing, from which the energies are extrapolated to none. r²SCAN+rVV10 (cutoff 450 eV) chose the structures. PBEsol (420 eV), rev-vdW-DF2 (420 eV) and RPBE (420 eV) relaxed those again wherever they give a value, with no wider search. Each of these has its own lattice constant. In the DFT code each final energy had a search for lower electronic states with collinear spins, which doesn't try every magnetic order. There is no spin–orbit, zero-point or thermal term, and no vibrations were calculated. The free atom is in each method's lowest state, which needn't be the real atom's.", "search": "Each layer has one atom in the face's smallest cell. It was relaxed from each deep hollow of the best stack so far. Each method then relaxed the best again from a shifted start with no symmetry, while the other places may be saddles. The buried layer began as the first, with its atom and the substrate's top one swapped. The face's smallest cell allows nothing with a longer period, such as a slightly denser or looser layer, a dislocation, a ripple, or an alloy or antiferromagnetic order within a layer, any of which could lie lower. The clean face is unreconstructed too, which favours wetting where the real one reconstructs.", "definitions": "A layer's energy is the best stack's with it less the best without it, for each atom, over the unstrained bulk metal. If the first is negative, a whole layer is lower than large islands on this bare surface, so the metal wets it in equilibrium. If it's positive, this pseudomorphic layer alone doesn't wet.", "known_errors": "This method missed our own mark against measurements. In r²SCAN+rVV10 the first layer's sign gave the observed growth in 29 of 35 pairs, and wrongly said 'wets' in 1 and 'does not wet' in 5, while guessing that metals alone are wetted gets 29. Most of the latter misses are cobalt's. Real growth needn't be in equilibrium, and no nitride or carbide was among those pairs. On twelve of their own faces, metals' layers, which should be zero, were within 0.04 eV of it (about 1% of their cohesive energies). The smallest cell can hold a layer that isn't stable. Growing a stack layer by layer can miss a lower one. ", "layers'_energies_over_the_bulk_metal_eV": {"layer 1": {"r²SCAN+rVV10": -0.16, "PBEsol": -0.09, "rev-vdW-DF2": -0.08, "RPBE": -0.08}, "layer 2": {"r²SCAN+rVV10": 0.03, "PBEsol": -0.01, "rev-vdW-DF2": -0.02, "RPBE": 0.02}, "layer 3": {"r²SCAN+rVV10": 0.08, "PBEsol": 0.07, "rev-vdW-DF2": 0.07, "RPBE": 0.07}}, "agreement_on_the_sign": {"layer 1": "all 4 methods agree", "layer 2": "too close to tell, as a value is within 0.04 eV of zero", "layer 3": "all 4 methods agree"}, "first_layer's_change_of_the_surface_energy_J_per_m2": {"r²SCAN+rVV10": -0.34, "PBEsol": -0.19, "rev-vdW-DF2": -0.18, "RPBE": -0.16}, "first_layer's_binding_against_free_atoms_eV": {"r²SCAN+rVV10": 5.04, "PBEsol": 5.91, "rev-vdW-DF2": 5.47, "RPBE": 4.89}, "first_layer_buried_under_the_substrate's_top_layer_over_lying_on_it_eV": {"r²SCAN+rVV10": 0.25, "PBEsol": 0.15, "rev-vdW-DF2": 0.15, "RPBE": 0.17}, "free_atom's_unpaired_electrons": {"r²SCAN+rVV10": 4.0, "PBEsol": 4.0, "rev-vdW-DF2": 3.5, "RPBE": 3.7}, "bulk_metal_cohesive_energy_eV": {"r²SCAN+rVV10": 4.87, "PBEsol": 5.82, "rev-vdW-DF2": 5.38, "RPBE": 4.81}, "in_r²SCAN+rVV10": {"surface_cell_ang": [[2.852, 0.0], [1.902, 2.689]], "bulk_metal": "hcp, with a = 2.928 Å and c = 4.625 Å", "principal_strains_of_the_layers_percent": {"against its own hcp (0001)": [12.5, -8.2], "against bcc (110) at the same volume per atom": [1.3, 1.3]}, "clean_slab": {"work_function_eV": 4.68}, "with 1 layer": {"neighbours_beneath_from_the_first_layer_up": ["2 Nb at 2.74 Å and 2 Nb at 3.20 Å, and straight above Nb at a depth of 4.54 Å"], "bader_charges_from_the_first_layer_up_e": [0.32], "Hirshfeld_moments_from_the_first_layer_up_muB": [1.6], "top_layer's_d_band_centre_within_-10_to_8_eV_of_the_Fermi_level_eV": 1.42, "work_function_eV": 4.0, "atoms_ang": ["Nb 0.000 0.000 2.000", "Nb 0.951 1.345 4.329", "Nb -0.001 -0.002 6.652", "Nb 0.948 1.338 8.980", "Nb -0.006 -0.012 11.307", "Nb 0.942 1.329 13.640", "Nb -0.011 -0.020 15.969", "Nb 0.939 1.322 18.315", "Ti 1.889 2.666 20.507"]}, "with 2 layers": {"neighbours_beneath_from_the_first_layer_up": ["2 Nb at 2.87 Å and 1 Nb at 3.22 Å, and straight above Nb at a depth of 4.66 Å", "2 Ti at 2.72 Å and 1 Ti at 2.87 Å"], "Hirshfeld_moments_from_the_first_layer_up_muB": [0.45, -1.35], "top_layer's_d_band_centre_within_-10_to_8_eV_of_the_Fermi_level_eV": 1.33, "work_function_eV": 4.11, "atoms_ang": ["Nb 0.000 0.000 2.000", "Nb 0.951 1.345 4.329", "Nb 0.000 0.000 6.650", "Nb 0.951 1.343 8.981", "Nb 0.002 -0.003 11.304", "Nb 0.956 1.339 13.631", "Nb 0.002 -0.004 15.971", "Nb 0.948 1.346 18.283", "Ti 1.796 2.766 20.630", "Ti 3.080 3.875 22.760"]}, "with 3 layers": {"neighbours_beneath_from_the_first_layer_up": ["2 Nb at 2.82 Å and 1 Nb at 3.20 Å, and straight above Nb at a depth of 4.62 Å", "2 Ti at 2.87 Å and 1 Ti at 3.01 Å", "2 Ti at 2.72 Å and 1 Ti at 2.89 Å, and straight above Ti at a depth of 4.45 Å"], "Hirshfeld_moments_from_the_first_layer_up_muB": [-0.58, 0.35, -1.44], "top_layer's_d_band_centre_within_-10_to_8_eV_of_the_Fermi_level_eV": 1.31, "work_function_eV": 4.06, "atoms_ang": ["Nb 0.000 0.000 2.000", "Nb 0.951 1.345 4.329", "Nb -0.001 0.000 6.651", "Nb 0.948 1.342 8.981", "Nb -0.004 -0.004 11.306", "Nb 0.947 1.339 13.636", "Nb -0.007 -0.004 15.970", "Nb 0.939 1.344 18.302", "Ti 1.816 2.742 20.592", "Ti 3.096 3.854 22.908", "Ti 3.740 5.416 25.042"]}, "with the buried layer": {"top_atoms_ang": ["Nb 0.926 1.317 13.635", "Nb -0.037 -0.044 15.948", "Ti 0.908 1.293 18.272", "Nb 1.859 2.639 20.432"]}}, "run_times": ["r²SCAN+rVV10 relaxation of a bulk metal in the DFT code, 2 runs (1 to 2 atoms): 10 to 12 s each on 8 vCPUs (AMD EPYC).", "r²SCAN+rVV10 relaxation of a clean slab (8 atoms): 112 s on 16 vCPUs (AMD EPYC).", "r²SCAN+rVV10 relaxation of whole layers, with the search for lower states, in the DFT code, 9 runs (9 to 11 atoms): 325 to 1,472 s each on 8 vCPUs (AMD EPYC).", "r²SCAN+rVV10 relaxation of whole layers from a shifted start, with no symmetry, in the DFT code, 4 runs (9 to 11 atoms): 102 to 562 s each on 8 vCPUs (AMD EPYC).", "PBEsol relaxation of a bulk metal in the DFT code, 2 runs (1 to 2 atoms): 8 to 9 s each on 8 vCPUs (AMD EPYC).", "PBEsol relaxation of a clean slab (8 atoms): 14 s on 16 vCPUs (AMD EPYC).", "PBEsol relaxation of whole layers, with the search for lower states, in the DFT code, 4 runs (9 to 11 atoms): 153 to 652 s each on 8 vCPUs (AMD EPYC).", "PBEsol relaxation of whole layers from a shifted start, with no symmetry, in the DFT code, 4 runs (9 to 11 atoms): 76 to 327 s each on 8 vCPUs (AMD EPYC).", "rev-vdW-DF2 relaxation of a bulk metal in the DFT code, 2 runs (1 to 2 atoms): 9 s each on 8 vCPUs (AMD EPYC).", "rev-vdW-DF2 relaxation of a clean slab (8 atoms): 19 s on 16 vCPUs (AMD EPYC).", "rev-vdW-DF2 relaxation of whole layers, with the search for lower states, in the DFT code, 4 runs (9 to 11 atoms): 174 to 657 s each on 8 vCPUs (AMD EPYC).", "rev-vdW-DF2 relaxation of whole layers from a shifted start, with no symmetry, in the DFT code, 4 runs (9 to 11 atoms): 68 to 370 s each on 8 vCPUs (AMD EPYC).", "RPBE relaxation of a bulk metal in the DFT code, 2 runs (1 to 2 atoms): 8 to 9 s each on 8 vCPUs (AMD EPYC).", "RPBE relaxation of a clean slab (8 atoms): 16 s on 16 vCPUs (AMD EPYC).", "RPBE relaxation of whole layers, with the search for lower states, in the DFT code, 4 runs (9 to 11 atoms): 146 to 329 s each on 8 vCPUs (AMD EPYC).", "RPBE relaxation of whole layers from a shifted start, with no symmetry, in the DFT code, 4 runs (9 to 11 atoms): 113 to 248 s each on 8 vCPUs (AMD EPYC).", "r²SCAN+rVV10 single point of a clean slab, with the search for lower states, in the DFT code (8 atoms): 85 s on 16 vCPUs (AMD EPYC).", "r²SCAN+rVV10 states of a free atom in the DFT code (1 atoms): 146 s on 8 vCPUs (AMD EPYC).", "PBEsol single point of a clean slab, with the search for lower states, in the DFT code (8 atoms): 44 s on 16 vCPUs (AMD EPYC).", "PBEsol states of a free atom in the DFT code (1 atoms): 24 s on 8 vCPUs (AMD EPYC).", "rev-vdW-DF2 single point of a clean slab, with the search for lower states, in the DFT code (8 atoms): 45 s on 16 vCPUs (AMD EPYC).", "rev-vdW-DF2 states of a free atom in the DFT code (1 atoms): 72 s on 8 vCPUs (AMD EPYC).", "RPBE single point of a clean slab, with the search for lower states, in the DFT code (8 atoms): 42 s on 16 vCPUs (AMD EPYC).", "RPBE states of a free atom in the DFT code (1 atoms): 65 s on 8 vCPUs (AMD EPYC)."]}